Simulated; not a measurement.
{"property": "nucleation of a metal on a surface: a small cluster, flat against heaped", "metal": "Mg", "atoms": 3, "substrate": "bare C54-TiSi₂(001)", "series": ["Mg clusters on bare C54-TiSi₂(001), by the number of atoms", "Clusters of 3 atoms on bare C54-TiSi₂(001), by the metal", "Clusters of 3 Mg atoms, by the substrate"], "slab": "The slab was cut from the bulk crystal, with 4 atomic layers. The lowest 2 are held at the bulk's places. Its cell has 96 atoms. This four-layer slab takes a slight (2×1) distortion, which is calculated and not a measured one. This clean face is only metastable. ", "method": "Plane-wave PAW DFT, with a dipole correction, a 3×3 k-mesh and 0.15 eV of Gaussian smearing, from which the energies are extrapolated to none. r²SCAN+rVV10 (cutoff 450 eV) chose the structures. RPBE (420 eV) and PBEsol (420 eV) relaxed those again wherever they give a value, with no wider search. All are on r²SCAN+rVV10's lattice. In the DFT code each final energy had a search for lower electronic states with collinear spins, which doesn't try every magnetic order. There is no spin–orbit, zero-point or thermal term, and no vibrations were calculated. The free atom is in each method's lowest state, which needn't be the real atom's.", "search": "The learned potentials PET-MAD-S v1.6.0 and PET-OMat-S v1.0.0 (with D3) and a third one relaxed 370 random, grown and altered starts, and any that split or came within 4.3 Å of its periodic image was dropped. r²SCAN+rVV10 at 450 eV on a 2×2 k-mesh shifted off Γ began to relax 16 of their low structures, and went on with 6, of which 4 had the full settings. A potential also chose some of the relaxations' steps, but every structure here ends on DFT's own forces (at most 0.06 eV/Å, or 0.08 in the other relaxed methods).", "definitions": "A cluster is heaped if an atom sits on top of others, or stands over 1.2 Å above one and clearly further from the slab, so an upright one counts. Any other is called flat, and can be tilted, puckered or even three-dimensional. Either may be a saddle. One under which a bond of the slab has parted counts apart, as reacted. Reactions, alloying and defects weren't searched for. But for their difference, the energies are of the lower of flat and heaped, and a positive binding is a gain.", "known_errors": "This method missed our own marks against measurements. In r²SCAN+rVV10, dimers' binding on metals had a median error of 47% (0.09 eV; always guessing the measured median gives 34%), too strong in 6 of 14, with the right sign in 10 of 11 changes over 0.1 eV. Lone atoms' binding, nearly all on metals, had a median error of 26% (0.53 eV; always guessing the measured median gives 15%), too strong in 21 of 26, with the right sign in 48 of 62 changes over 0.1 eV. Whether the flat cluster of six is the lower gave the observed wetting in 50 of 59 pairs, and wrongly said 'wets' in 9 and 'does not wet' in 0, while guessing that metals alone are wetted gets 50. No nitride, silica or passivated face was among these. A search of twice the effort from another seed, on 25 random pairs of this sort, ended over 0.1 eV lower for 8 of 129 structures and as much higher for 1 (by at most 1.2 eV, or 11% of that one's binding against free atoms). It found 6 forms that the first hadn't, and missed 3. With a denser mesh (and a metal one layer thicker) or a wider sheet, the binding per atom of 12 clusters of four against free atoms moved by at most 0.09 eV (2%). Heaped less flat moved by at most 0.11 eV (10% of its mean size), but for one case whose new search missed the lowest heap, by 2.0 eV.", "doubts": ["Some of these results are doubtful; see the notes after them."], "energies_eV": {"heaped less flat, for the whole cluster (positive if flat is lower)": {"r²SCAN+rVV10": 1.47, "RPBE": 1.15, "PBEsol": 1.47}, "binding per atom, against lone adatoms": {"r²SCAN+rVV10": 0.4, "RPBE": 0.4, "PBEsol": 0.41}, "binding of the last atom, against a lone adatom": {"r²SCAN+rVV10": 0.76, "RPBE": 0.77, "PBEsol": 0.75}, "energy per atom over the bulk metal": {"r²SCAN+rVV10": 0.18, "RPBE": 0.23, "PBEsol": 0.13}, "binding per atom, against free atoms": {"r²SCAN+rVV10": 1.64, "RPBE": 1.1, "PBEsol": 1.58}}, "agreement_on_the_sign": {"heaped less flat, for the whole cluster (positive if flat is lower)": "all 3 methods agree", "binding per atom, against lone adatoms": "all 3 methods agree"}, "reacted_over_the_lowest_intact_in_r²SCAN+rVV10_eV": -0.35, "structures_in_r²SCAN+rVV10": {"surface_cell_ang": [[12.55, 0.0], [-1.76, 12.49]], "flat": {"shape": "planar", "raised_atoms": 0, "distances_between_neighbours_ang": [2.85, 2.89, 2.92], "each_atom's_nearest_in_the_slab_ang": ["Si 2.57, Si 2.82", "Si 2.61, Si 2.76", "Si 2.56, Si 2.81"], "heights_over_the_clean_slab's_highest_atom_but_H_ang": [2.28, 2.23, 2.23], "largest_move_of_a_slab_atom_but_H_ang": 0.3, "atoms'_Hirshfeld_moments_muB": [0.0, 0.0, 0.0], "moment_of_the_cell_muB": 0.0, "work_function_eV": 3.67, "binding_within_the_cluster_lifted_off_and_frozen_eV": 0.43, "binding_of_that_frozen_cluster_to_the_slab_eV": 4.48, "distance_to_its_periodic_image_ang": 9.8, "atoms_from_its_middle_ang": ["Mg 1.64 -0.30 0.03", "Mg -0.52 1.56 -0.02", "Mg -1.12 -1.26 -0.02"], "nearest_slab_atoms_ang": ["Si -1.93 -2.05 -2.31", "Si 2.75 -0.56 -2.27", "Si -1.12 2.77 -2.25", "Si 0.00 0.02 -2.25", "Ti 0.81 -2.53 -2.24", "Ti 1.81 2.12 -2.25", "Ti -2.78 0.58 -2.27"]}, "heaped": {"shape": "planar", "raised_atoms": 1, "distances_between_neighbours_ang": [3.05, 3.09, 3.32], "each_atom's_nearest_in_the_slab_ang": ["Ti 4.94", "Si 2.71, Si 2.73, Ti 2.88", "Si 2.68, Si 2.79, Ti 2.88"], "heights_over_the_clean_slab's_highest_atom_but_H_ang": [4.79, 2.18, 2.23], "largest_move_of_a_slab_atom_but_H_ang": 0.22, "bader_charge_e": 1.82, "atoms'_Hirshfeld_moments_muB": [0.1, 0.3, 0.2], "moment_of_the_cell_muB": 1.3, "work_function_eV": 3.56, "binding_within_the_cluster_lifted_off_and_frozen_eV": 0.59, "binding_of_that_frozen_cluster_to_the_slab_eV": 2.86, "distance_to_its_periodic_image_ang": 10.3, "atoms_from_its_middle_ang": ["Mg -0.08 -0.01 1.72", "Mg -1.21 1.09 -0.89", "Mg 1.29 -1.09 -0.84"], "nearest_slab_atoms_ang": ["Si 0.98 -2.71 -2.94", "Si -2.75 0.52 -3.04", "Si -0.62 2.68 -3.02", "Si 2.87 -0.49 -3.06", "Ti 0.21 0.14 -3.20"]}, "reacted": {"shape": "planar", "distances_between_neighbours_ang": [2.91, 3.18, 3.41], "each_atom's_nearest_in_the_slab_ang": ["Si 2.65, Si 2.74, Si 2.81, Ti 2.91", "Si 2.70, Si 2.71, Ti 3.03", "Si 2.71, Si 2.80, Ti 2.99"], "heights_over_the_clean_slab's_highest_atom_but_H_ang": [1.26, 2.14, 2.3], "slab_bonds_parted": {"Si–Si": 5, "Si–Ti": 2}, "largest_move_of_a_slab_atom_but_H_ang": 1.63, "bader_charge_e": 2.97, "atoms'_Hirshfeld_moments_muB": [0.0, 0.1, 0.0], "moment_of_the_cell_muB": 1.2, "work_function_eV": 3.83, "distance_to_its_periodic_image_ang": 9.6, "atoms_from_its_middle_ang": ["Mg 1.07 1.53 -0.64", "Mg 0.56 -1.72 0.24", "Mg -1.63 0.19 0.40"], "nearest_slab_atoms_ang": ["Si 3.24 1.32 -2.14", "Si -0.28 -0.44 -1.98", "Si -2.83 -0.26 -1.99", "Si 0.97 -3.35 -1.88", "Si 0.40 3.96 -1.88", "Ti -1.48 2.01 -1.97", "Ti 2.63 -1.16 -1.89", "Ti -1.81 -2.63 -1.92"]}}, "lone_adatom": {"binding_against_the_free_atom_eV": {"r²SCAN+rVV10": 1.24, "RPBE": 0.7, "PBEsol": 1.18}, "in_r²SCAN+rVV10": {"each_atom's_nearest_in_the_slab_ang": ["Si 2.68, Si 2.68"], "heights_over_the_clean_slab's_highest_atom_but_H_ang": [2.08], "largest_move_of_a_slab_atom_but_H_ang": 0.16, "bader_charge_e": 0.82, "atoms'_Hirshfeld_moments_muB": [0.1], "moment_of_the_cell_muB": 0.8, "work_function_eV": 3.72}}, "free_atom's_unpaired_electrons": {"r²SCAN+rVV10": 0.0, "RPBE": 0.0, "PBEsol": 0.0}, "bulk_metal_cohesive_energy_eV": {"r²SCAN+rVV10": 1.82, "RPBE": 1.33, "PBEsol": 1.72}, "clean_slab_in_r²SCAN+rVV10": {"work_function_eV": 3.84}, "other_runs": "Those of the lone adatom, the clean slab and the other references are in this pair's record of two atoms, and each smaller cluster's in its own.", "notes_on_the_results": {"doubts": ["With 1, 2 and 3 Mg a reacted structure lies lower in r²SCAN+rVV10, so the intact ones that the energies use are only metastable."]}, "run_times": ["relaxations with a learned potential, and not DFT, 3 runs (99 atoms): 1 to 19 s each on one shared H100.", "search for a cluster's structures on the learned potential PET-MAD-S v1.6.0 (99 atoms): 582 s on 8 vCPUs (AMD EPYC).", "search for a cluster's structures on the learned potential PET-OMat-S v1.0.0 (99 atoms): 339 s on 8 vCPUs (Intel Xeon).", "r²SCAN+rVV10 points of a first look at a cluster, in the DFT code, 7 runs (99 atoms): 10 to 20 s each on one H100.", "r²SCAN+rVV10 points of a first look at a cluster (first steps chosen on PET-MAD-S v1.6.0, corrected to them), in the DFT code, 4 runs (99 atoms): 19 to 21 s each on one H100.", "r²SCAN+rVV10 points of a first look at a cluster (first steps chosen on PET-OMat-S v1.0.0, corrected to them), in the DFT code, 5 runs (99 atoms): 16 to 22 s each on one H100.", "r²SCAN+rVV10 points that relax a cluster (first steps chosen on PET-MAD-S v1.6.0, corrected to them), in the DFT code (99 atoms): 18 s on one H100.", "r²SCAN+rVV10 points that relax a cluster (first steps chosen on PET-OMat-S v1.0.0, corrected to them), in the DFT code (99 atoms): 57 s on one H100.", "r²SCAN+rVV10 points that relax a cluster, with the search for lower states (first steps chosen on PET-MAD-S v1.6.0, corrected to them), in the DFT code, 2 runs (99 atoms): 52 to 60 s each on one H100.", "r²SCAN+rVV10 points that relax a cluster, with the search for lower states, in the DFT code, 2 runs (99 atoms): 65 to 169 s each on one H100.", "RPBE points that relax a cluster, with the search for lower states (first steps chosen on PET-MAD-S v1.6.0, corrected to them), in the DFT code (99 atoms): 36 s on one H100.", "PBEsol points that relax a cluster, with the search for lower states (first steps chosen on PET-MAD-S v1.6.0, corrected to them), in the DFT code (99 atoms): 34 s on one H100.", "r²SCAN+rVV10 single points of a cluster lifted off its slab, with the search for lower states, in the DFT code, 2 runs (3 atoms): 10 to 12 s each on one H100.", "RPBE points that relax a cluster, with the search for lower states, in the DFT code (99 atoms): 47 s on one H100.", "PBEsol points that relax a cluster, with the search for lower states, in the DFT code (99 atoms): 39 s on one H100."]}